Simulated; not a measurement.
{"material": "Fm-3m BaO(100) on C2/c ZrMo₂O₈(001)", "family": "junctions of semiconductors and insulators", "design": {"substrate": "ZrMo2O8", "film": "BaO", "fit": 1}, "method": "One abrupt interface between two stoichiometric slabs in vacuum, at 0 K, with the film strained to the substrate. Indices are on the axes of each space group's standard setting. Each crystal was relaxed beforehand in r²SCAN+rVV10 in VASP. The learned potential PET-MAD ranked its faces and endings, and with D3 chose the arrangement, and but for magnetic metals and some other magnets set the film's thinning and inner displacements and each slab's far face, which DFT holds as they are. r²SCAN+rVV10 in our DFT code (PAW, 480 eV, dipole correction) relaxed up to 6 Å on each side of the interface, and the same atoms of each slab alone, for up to three pairs of endings. The values are those of the pair with the highest work of separation less the cost of its two cuts, which is the potential's less what the bare slabs gain in DFT. Band edges are those of the unstrained bulk crystals in HSE06, plus any spin–orbit shift from r²SCAN in VASP, lined up by the atoms' potentials in each slab's middle, and followed to the interface along any field there.", "check_against_measurements": {"summary": "The valence offsets were compared with published measurements on 103 pairs, whatever face was measured, and the conduction offsets on 40, many of them derived from measured gaps. They were 0.91 and 0.93 eV off (root mean square). Half of the valence offsets were within 0.38 eV, but 19 missed by over 1 eV, and the worst by 3.9 eV. Sorted afterwards, those with a face that is said to be made neutral by a partly filled plane, or with a warning of a field, did no better than predicting no change, and those with a gap of over 6 eV were about 1.2 eV off. The work and the dipole are unchecked. About a fifth of the library was added after this comparison: most of its magnets, ordered alloys and semimetals, every crystal of over 24 atoms, and those with Pr, Nd or a noble gas.", "properties": {"valence offset": {"bar": "missed, with a mean error in a change of 0.92 eV, against a bar of 0.35 and 1.76 for predicting no change", "least_change_taken_as_resolved": "0.95 eV"}, "conduction offset": {"bar": "missed, with a mean error in a change of 0.70 eV, against a bar of 0.35 and 1.42 for predicting no change", "least_change_taken_as_resolved": "0.95 eV"}}}, "known_limit": "Our DFT code often warns that a k-mesh, which is shifted off Γ, lacks the crystal's symmetry. For 107 bulk crystals with that warning, the HSE06 gaps were within 0.1 eV of VASP's. Its effect on the slabs is untested.", "warnings": ["Nothing tests how far the two crystals would react in time, or whether this interface could be grown. Other faces, endings or oxygen contents can give very different values."], "caution": "Some of these results are doubtful; see the notes after them.", "substrate": {"formula": "ZrMo2O8", "space_group": "C2/c", "lattice_lengths_A": [11.479, 7.852, 7.46], "face": "(001)", "cells_in_the_ending": 1, "outer_planes_before_relaxing": "O₂, O₂ at 0.8 Å, ZrMo₂ at 1.2 Å, O₂ at 1.6 Å", "on_the_relaxed_bare_face": "each element's outermost atom lies at a depth of 0.0 Å for O, 1.2 Å for Zr and 1.3 Å for Mo", "hse06_gap_eV": 4.33, "r2scan_rvv10_gap_without_spin_orbit_coupling_eV": 3.3, "spin_orbit_coupling_included": true, "bare_ionisation_energy_eV": 9.1, "bare_electron_affinity_eV": 4.77}, "film": {"formula": "BaO", "space_group": "Fm-3m", "lattice_lengths_A": [5.516, 5.516, 5.516], "face": "(100)", "cells_in_the_ending": 1, "outer_planes_before_relaxing": "BaO, BaO at 2.8 Å", "on_the_relaxed_bare_face": "each element's outermost atom lies at a depth of 0.0 Å for Ba and 0.1 Å for O", "note": "The lattice lengths are the unstrained crystal's, and the bare levels the strained film's.", "hse06_gap_eV": 3.23, "r2scan_rvv10_gap_without_spin_orbit_coupling_eV": 2.27, "spin_orbit_coupling_included": true, "bare_ionisation_energy_eV": 4.01, "bare_electron_affinity_eV": 0.79}, "fit": "6 cells of BaO(100) on 2 of ZrMo₂O₈(001), with [011] along [010], in 90.1 Å² and 216 atoms; the film is strained by +0.7% and −1.9% in the plane and +0.6% along its normal", "values": {"valence_offset_eV": 3.09, "conduction_offset_eV": 1.99, "work_of_separation_J_per_m2": 0.95, "shortest_distance_across_A": 1.79, "interface_dipole_eV": -2.0, "alignment": "staggered (type II), with the lower conduction edge in ZrMo₂O₈ and the higher valence edge in BaO"}, "standard_errors": {}, "definitions": {"valence_offset_eV": "The film's valence edge less the substrate's.", "conduction_offset_eV": "The film's conduction edge less the substrate's.", "work_of_separation_J_per_m2": "The energy to part the interface into two relaxed slabs, with the film still strained.", "shortest_distance_across_A": "The shortest distance between an atom of the substrate and one of the film.", "interface_dipole_eV": "How far joining raises the film's levels against the substrate's, from where a common vacuum level puts them."}, "search": ["the learned potential PET-MAD, with D3's dispersion, relaxed 32 placings, and has a work of separation of 1.10 J/m² for this one", "ZrMo₂O₈ ends, before relaxing and in one cell of its face, in O₂, O₂ at 0.8 Å, ZrMo₂ at 1.2 Å, O₂ at 1.6 Å", "BaO ends, before relaxing and in one cell of its face, in BaO, BaO at 2.8 Å"], "other_endings": [], "bonding": "shortest distance across 1.79 Å (O–Mo, the film's atom first); contacts within 1.17 times their covalent radii and 0.7 Å of both atoms' shortest: O–Mo 1.1 per nm² at 1.79 Å, Ba–O 10.0 per nm² at 2.62–3.20 Å", "structure": {"cell_A": [[-4.434, 6.481, 0.0], [-9.474, -6.481, 0.0], [0.0, 0.0, 50.4]], "symbols": "O O O O Mo Zr Mo O O O O O O O O Mo Zr Mo O O O O O O O O Mo Zr Mo O O O O O O O O Mo Zr Mo O O O O O O O O Mo Zr Mo O O O O O O O O Mo Zr Mo O O O O O O O O Mo Zr Mo O O O O O O O O Mo Zr Mo O O O O O O O O Mo Zr Mo O O O O O O O O Mo Zr Mo O O O O O O O O Mo Zr Mo O O O O O O O O Mo Zr Mo O O O O Ba O Ba O Ba O Ba O Ba O Ba O Ba O Ba O Ba O Ba O Ba O Ba O Ba O Ba O Ba O Ba O Ba O Ba O Ba O Ba O Ba O Ba O Ba O Ba O Ba O Ba O Ba O Ba O Ba O Ba O Ba O Ba O Ba O Ba O Ba O Ba O Ba O Ba O Ba O Ba O Ba O Ba O", "substrate_atoms": 132, "positions_from_the_learned_potential_A": [[-2.48, 0.0, 6.56], [-9.35, -5.0, 6.73], [-10.57, -2.64, 7.51], [-5.38, 4.08, 7.34], [-3.75, -0.07, 7.8], [-7.48, -0.34, 7.79], [-9.19, -3.58, 7.82], [-12.39, -0.73, 7.53], [-4.15, 1.54, 8.18], [-9.34, -0.54, 9.0], [-9.82, -5.16, 9.04], [-9.03, -3.11, 9.78], [-4.53, 5.29, 9.81], [-2.98, 3.04, 10.41], [-11.22, -1.02, 10.6], [-9.79, -4.66, 10.93], [-9.12, -1.35, 10.97], [-3.26, 4.6, 10.97], [-1.68, 0.74, 11.23], [-5.96, 0.94, 11.53], [-9.96, -3.15, 12.02], [-4.95, 4.55, 12.13], [-12.24, -2.04, 12.91], [-9.75, -0.82, 13.02], [-4.27, 1.52, 13.57], [-1.58, 1.75, 13.84], [-4.47, 4.36, 14.05], [-10.59, -2.68, 14.1], [-2.94, 0.65, 14.15], [-8.51, -2.99, 14.35], [-7.32, -0.57, 14.62], [-3.15, 3.69, 15.17], [-10.58, -0.91, 15.29], [-2.94, 1.17, 16.06], [-10.37, -3.43, 16.18], [-6.2, 0.83, 16.73], [-5.01, 3.25, 17.0], [-10.58, -0.39, 17.2], [-2.93, 2.94, 17.25], [-9.05, -4.1, 17.3], [-11.95, -1.49, 17.51], [-9.26, -1.26, 17.78], [-3.77, 1.09, 18.33], [-10.76, -4.18, 18.44], [-6.05, 2.19, 19.22], [-3.56, 3.41, 19.33], [-7.5, -0.72, 19.91], [-11.77, -0.48, 20.18], [-10.32, -4.34, 20.3], [-4.38, 1.58, 20.43], [-3.7, 4.93, 20.37], [-2.3, 1.2, 20.67], [-10.67, -2.82, 20.93], [-8.94, -4.97, 21.44], [-4.38, 3.39, 21.61], [-3.88, 5.51, 22.24], [-4.15, 0.96, 22.59], [-9.06, -1.34, 22.62], [-1.38, 1.15, 23.46], [-4.39, 3.97, 23.5], [-6.15, 0.71, 23.4], [-3.01, 0.5, 24.15], [-5.79, 2.98, 23.91], [-3.07, 3.07, 24.14], [-4.27, 5.52, 24.56], [-4.87, 0.43, 24.89], [-9.43, 0.0, 6.56], [-6.83, 1.48, 6.73], [-8.05, 3.84, 7.51], [-7.9, -2.4, 7.34], [-10.7, -0.07, 7.8], [-0.53, -0.34, 7.79], [-6.67, 2.9, 7.82], [-5.44, -0.73, 7.53], [-11.1, 1.54, 8.18], [-2.38, -0.54, 9.0], [-7.3, 1.32, 9.04], [-6.51, 3.37, 9.78], [-7.06, -1.19, 9.81], [-5.5, -3.44, 10.41], [-4.27, -1.02, 10.6], [-7.27, 1.82, 10.93], [-2.17, -1.35, 10.97], [-5.78, -1.88, 10.97], [-8.64, 0.74, 11.23], [-8.48, -5.54, 11.53], [-7.44, 3.33, 12.02], [-7.47, -1.93, 12.13], [-5.29, -2.04, 12.91], [-2.79, -0.82, 13.02], [-11.22, 1.52, 13.57], [-8.53, 1.75, 13.84], [-6.99, -2.12, 14.05], [-8.07, 3.8, 14.1], [-9.89, 0.65, 14.15], [-5.99, 3.49, 14.35], [-4.8, 5.92, 14.62], [-5.67, -2.79, 15.17], [-3.63, -0.91, 15.29], [-9.89, 1.17, 16.06], [-7.85, 3.05, 16.18], [-8.72, -5.65, 16.73], [-7.53, -3.23, 17.0], [-3.63, -0.39, 17.2], [-5.46, -3.54, 17.25], [-6.53, 2.38, 17.3], [-4.99, -1.49, 17.51], [-2.3, -1.26, 17.78], [-10.73, 1.09, 18.33], [-8.24, 2.3, 18.44], [-8.57, -4.29, 19.22], [-6.08, -3.07, 19.33], [-4.96, 5.83, 19.7], [-4.82, -0.49, 20.19], [-7.76, 2.14, 20.33], [-11.34, 1.59, 20.38], [-6.18, -1.6, 20.46], [-9.26, 1.24, 20.75], [-8.03, 3.68, 20.95], [-6.4, 1.48, 21.44], [-6.89, -3.16, 21.66], [-6.12, -1.09, 22.38], [-11.17, 0.75, 22.58], [-2.79, -1.17, 23.94], [-8.2, 1.23, 23.5], [-6.98, -2.56, 23.55], [-8.92, -5.68, 23.33], [-9.62, 0.12, 23.35], [-8.23, -3.82, 24.04], [-5.6, -3.26, 24.29], [-7.22, -1.08, 24.54], [-10.14, -0.26, 24.97], [-8.62, -1.12, 43.84], [-11.31, -0.59, 43.7], [-11.3, -0.57, 41.1], [-8.63, -1.11, 41.16], [-8.62, -1.11, 38.31], [-11.31, -0.57, 38.31], [-11.31, -0.57, 35.53], [-8.62, -1.11, 35.53], [-8.62, -1.11, 32.76], [-11.31, -0.57, 32.76], [-11.27, -0.6, 29.99], [-8.6, -1.07, 29.91], [-11.65, -2.92, 26.75], [-11.64, -0.5, 27.49], [-5.46, 1.04, 43.84], [-8.15, 1.57, 43.7], [-8.14, 1.59, 41.1], [-5.47, 1.05, 41.16], [-5.46, 1.05, 38.31], [-8.15, 1.59, 38.31], [-8.15, 1.59, 35.53], [-5.46, 1.05, 35.53], [-5.46, 1.05, 32.76], [-8.15, 1.59, 32.76], [-8.18, 1.65, 29.9], [-5.43, 1.03, 29.96], [-8.39, -1.14, 27.09], [-8.06, 1.64, 27.26], [-2.3, 3.2, 43.84], [-4.99, 3.73, 43.7], [-4.99, 3.75, 41.1], [-2.31, 3.21, 41.16], [-2.3, 3.21, 38.31], [-4.99, 3.75, 38.31], [-4.99, 3.75, 35.53], [-2.3, 3.21, 35.53], [-2.3, 3.21, 32.76], [-4.99, 3.75, 32.76], [-4.98, 3.76, 29.95], [-2.3, 3.13, 30.11], [-5.53, 1.27, 27.27], [-4.79, 3.68, 27.39], [-6.4, -4.36, 43.84], [-9.09, -3.83, 43.7], [-9.09, -3.81, 41.1], [-6.41, -4.35, 41.16], [-6.4, -4.35, 38.31], [-9.09, -3.81, 38.31], [-9.09, -3.81, 35.53], [-6.4, -4.35, 35.53], [-6.4, -4.35, 32.76], [-9.09, -3.81, 32.76], [-9.1, -3.8, 29.9], [-10.84, 2.07, 30.03], [-4.64, 6.32, 27.27], [-9.14, -3.79, 27.34], [-3.24, -2.2, 43.84], [-5.93, -1.67, 43.7], [-5.93, -1.65, 41.1], [-3.25, -2.19, 41.16], [-3.24, -2.19, 38.31], [-5.93, -1.65, 38.31], [-5.93, -1.65, 35.53], [-3.24, -2.19, 35.53], [-3.24, -2.19, 32.76], [-5.93, -1.65, 32.76], [-5.88, -1.71, 29.91], [-3.21, -2.13, 30.19], [-11.0, 1.93, 27.0], [-5.86, -1.88, 27.38], [-0.08, -0.04, 43.84], [-2.78, 0.49, 43.7], [-2.77, 0.51, 41.1], [-0.09, -0.03, 41.16], [-0.09, -0.03, 38.31], [-2.77, 0.51, 38.31], [-2.77, 0.51, 35.53], [-0.09, -0.03, 35.53], [-0.09, -0.03, 32.76], [-2.77, 0.51, 32.76], [-2.8, 0.5, 30.09], [-0.21, -0.02, 29.98], [-3.68, -2.49, 26.3], [-2.58, 0.78, 25.89]], "relaxed_positions_A": [[-2.48, 0.0, 6.56], [-9.35, -5.0, 6.73], [-10.57, -2.64, 7.51], [-5.38, 4.08, 7.34], [-3.75, -0.07, 7.8], [-7.48, -0.34, 7.79], [-9.19, -3.58, 7.82], [-12.39, -0.73, 7.53], [-4.15, 1.54, 8.18], [-9.34, -0.54, 9.0], [-9.82, -5.16, 9.04], [-9.03, -3.11, 9.78], [-4.53, 5.29, 9.81], [-2.98, 3.04, 10.41], [-11.22, -1.02, 10.6], [-9.79, -4.66, 10.93], [-9.12, -1.35, 10.97], [-3.26, 4.6, 10.97], [-1.68, 0.74, 11.23], [-5.96, 0.94, 11.53], [-9.96, -3.15, 12.02], [-4.95, 4.55, 12.13], [-12.24, -2.04, 12.91], [-9.75, -0.82, 13.02], [-4.27, 1.52, 13.57], [-1.58, 1.75, 13.84], [-4.47, 4.36, 14.05], [-10.59, -2.68, 14.1], [-2.94, 0.65, 14.15], [-8.51, -2.99, 14.35], [-7.32, -0.57, 14.62], [-3.15, 3.69, 15.17], [-10.58, -0.91, 15.29], [-2.94, 1.17, 16.06], [-10.37, -3.43, 16.18], [-6.2, 0.83, 16.73], [-5.01, 3.25, 17.0], [-10.58, -0.39, 17.2], [-2.93, 2.94, 17.25], [-9.05, -4.1, 17.3], [-11.95, -1.49, 17.51], [-9.26, -1.26, 17.78], [-3.77, 1.09, 18.33], [-10.76, -4.18, 18.44], [-6.05, 2.19, 19.22], [-3.56, 3.41, 19.33], [-7.53, -0.73, 19.92], [-11.79, -0.47, 20.16], [-10.31, -4.34, 20.32], [-4.37, 1.57, 20.48], [-3.7, 4.92, 20.4], [-2.29, 1.2, 20.65], [-10.69, -2.81, 20.91], [-8.95, -4.96, 21.45], [-4.36, 3.4, 21.62], [-3.79, 5.5, 22.28], [-4.16, 0.93, 22.54], [-9.06, -1.35, 22.64], [-1.37, 1.13, 23.42], [-4.38, 3.99, 23.54], [-6.13, 0.74, 23.41], [-3.0, 0.5, 24.17], [-5.79, 2.98, 23.88], [-3.08, 3.07, 24.18], [-4.29, 5.53, 24.58], [-4.85, 0.49, 24.87], [-9.43, 0.0, 6.56], [-6.83, 1.48, 6.73], [-8.05, 3.84, 7.51], [-7.9, -2.4, 7.34], [-10.7, -0.07, 7.8], [-0.53, -0.34, 7.79], [-6.67, 2.9, 7.82], [-5.44, -0.73, 7.53], [-11.1, 1.54, 8.18], [-2.38, -0.54, 9.0], [-7.3, 1.32, 9.04], [-6.51, 3.37, 9.78], [-7.06, -1.19, 9.81], [-5.5, -3.44, 10.41], [-4.27, -1.02, 10.6], [-7.27, 1.82, 10.93], [-2.17, -1.35, 10.97], [-5.78, -1.88, 10.97], [-8.64, 0.74, 11.23], [-8.48, -5.54, 11.53], [-7.44, 3.33, 12.02], [-7.47, -1.93, 12.13], [-5.29, -2.04, 12.91], [-2.79, -0.82, 13.02], [-11.22, 1.52, 13.57], [-8.53, 1.75, 13.84], [-6.99, -2.12, 14.05], [-8.07, 3.8, 14.1], [-9.89, 0.65, 14.15], [-5.99, 3.49, 14.35], [-4.8, 5.92, 14.62], [-5.67, -2.79, 15.17], [-3.63, -0.91, 15.29], [-9.89, 1.17, 16.06], [-7.85, 3.05, 16.18], [-8.72, -5.65, 16.73], [-7.53, -3.23, 17.0], [-3.63, -0.39, 17.2], [-5.46, -3.54, 17.25], [-6.53, 2.38, 17.3], [-4.99, -1.49, 17.51], [-2.3, -1.26, 17.78], [-10.73, 1.09, 18.33], [-8.24, 2.3, 18.44], [-8.57, -4.29, 19.22], [-6.08, -3.07, 19.33], [-4.98, 5.8, 19.77], [-4.86, -0.47, 20.17], [-7.75, 2.16, 20.34], [-11.34, 1.59, 20.42], [-6.2, -1.6, 20.47], [-9.25, 1.25, 20.74], [-8.06, 3.71, 20.92], [-6.41, 1.51, 21.43], [-6.87, -3.16, 21.65], [-6.13, -1.07, 22.37], [-11.17, 0.77, 22.54], [-2.81, -1.18, 23.95], [-8.18, 1.24, 23.46], [-6.96, -2.53, 23.57], [-8.91, -5.68, 23.38], [-9.61, 0.13, 23.34], [-8.2, -3.81, 24.04], [-5.58, -3.22, 24.29], [-7.19, -1.07, 24.57], [-10.14, -0.2, 24.95], [-8.65, -1.14, 43.82], [-11.34, -0.6, 43.67], [-11.33, -0.59, 41.07], [-8.66, -1.13, 41.13], [-8.65, -1.13, 38.28], [-11.34, -0.59, 38.28], [-11.34, -0.59, 35.51], [-8.65, -1.13, 35.51], [-8.65, -1.13, 32.73], [-11.34, -0.59, 32.73], [-11.3, -0.61, 29.98], [-8.62, -1.09, 29.81], [-11.75, -3.04, 27.0], [-11.62, -0.56, 27.47], [-5.49, 1.02, 43.82], [-8.18, 1.56, 43.67], [-8.18, 1.57, 41.07], [-5.5, 1.03, 41.13], [-5.49, 1.03, 38.28], [-8.18, 1.57, 38.28], [-8.18, 1.57, 35.51], [-5.49, 1.03, 35.51], [-5.49, 1.03, 32.73], [-8.18, 1.57, 32.73], [-8.2, 1.63, 29.91], [-5.44, 1.02, 29.92], [-8.47, -1.18, 27.09], [-8.09, 1.61, 27.25], [-2.33, 3.19, 43.82], [-5.02, 3.72, 43.67], [-5.02, 3.73, 41.07], [-2.34, 3.19, 41.13], [-2.33, 3.19, 38.28], [-5.02, 3.73, 38.28], [-5.02, 3.73, 35.51], [-2.33, 3.19, 35.51], [-2.33, 3.19, 32.73], [-5.02, 3.73, 32.73], [-5.04, 3.75, 29.93], [-2.32, 3.12, 29.85], [-5.58, 1.19, 27.28], [-4.94, 3.68, 27.34], [-6.43, -4.38, 43.82], [-9.12, -3.85, 43.67], [-9.12, -3.83, 41.07], [-6.44, -4.37, 41.13], [-6.43, -4.37, 38.28], [-9.12, -3.83, 38.28], [-9.12, -3.83, 35.51], [-6.43, -4.37, 35.51], [-6.43, -4.37, 32.73], [-9.12, -3.83, 32.73], [-9.1, -3.82, 29.9], [-10.84, 2.04, 29.86], [-4.61, 6.35, 27.27], [-9.12, -3.85, 27.33], [-3.27, -2.22, 43.82], [-5.96, -1.68, 43.67], [-5.96, -1.67, 41.07], [-3.28, -2.21, 41.13], [-3.27, -2.21, 38.28], [-5.96, -1.67, 38.28], [-5.96, -1.67, 35.51], [-3.27, -2.21, 35.51], [-3.27, -2.21, 32.73], [-5.96, -1.67, 32.73], [-5.91, -1.72, 29.9], [-3.24, -2.14, 30.08], [-10.94, 1.94, 27.05], [-5.85, -1.83, 27.35], [-0.12, -0.06, 43.82], [-2.81, 0.48, 43.67], [-2.8, 0.49, 41.07], [-0.12, -0.05, 41.13], [-0.12, -0.05, 38.28], [-2.8, 0.49, 38.28], [-2.8, 0.49, 35.51], [-0.12, -0.05, 35.51], [-0.12, -0.05, 32.73], [-2.8, 0.49, 32.73], [-2.82, 0.49, 30.09], [-0.21, -0.03, 29.93], [-3.58, -2.47, 26.43], [-2.55, 0.74, 25.88]], "largest_force_eV_per_A": 0.04}, "notes_on_the_results": {"warnings": ["The joined cell has rearranged, moving an atom of O in ZrMo₂O₈ by 1.4 Å and an atom of O in BaO by 1.3 Å, and another search could end elsewhere.", "The crystals have begun to react or mix, and the values include that. These atoms have lost at least half of their shortest bonds to their own crystal, and are bonded to the other: 1 O of ZrMo₂O₈ (from Zr to Ba)."]}, "run_times": ["structure search with the learned potential PET-MAD and D3 (216 atoms): 700 s on 16 vCPUs (AMD EPYC).", "r²SCAN+rVV10 potentials and edges of a bulk crystal in our DFT code, 2 runs (2 to 22 atoms): 4 to 9 s each on 16 vCPUs (AMD EPYC).", "HSE06 band edges of a bulk crystal in our DFT code (22 atoms): 20 s on 60 vCPUs (AMD EPYC).", "HSE06 band edges of a bulk crystal in our DFT code (2 atoms): 5 s on 16 vCPUs (AMD EPYC).", "r²SCAN+rVV10 relaxation of a slab in our DFT code, 3 runs (84 to 216 atoms): 77 to 1,083 s each on 16 vCPUs (AMD EPYC, Intel Xeon).", "r²SCAN+rVV10 single point of a slab in our DFT code, 3 runs (84 to 216 atoms): 59 to 461 s each on 16 vCPUs (AMD EPYC, Intel Xeon)."]}